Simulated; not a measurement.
{"property": "nucleation of a metal on a surface: a small cluster, flat against heaped", "metal": "W", "atoms": 3, "substrate": "Ag(111)", "series": ["W clusters on Ag(111), by the number of atoms", "Clusters of 3 atoms on Ag(111), by the metal", "Clusters of 3 W atoms, by the substrate"], "slab": "The slab was cut from the bulk crystal, and its lowest 32 atoms are held. Its cell has 64 atoms.", "method": "Plane-wave PAW DFT, with a dipole correction, a 3×3 k-mesh and 0.15 eV of Gaussian smearing, from which the energies are extrapolated to none. r²SCAN+rVV10 (cutoff 450 eV) chose the structures. RPBE (420 eV) and PBEsol (420 eV) relaxed those again wherever they give a value, with no wider search. Each of these has its own lattice constant. In the DFT code each final energy had a search for lower electronic states with collinear spins, which doesn't try every magnetic order. There is no spin–orbit, zero-point or thermal term, and no vibrations were calculated. The free atom is in each method's lowest state, which needn't be the real atom's.", "search": "The learned potentials PET-MAD-S v1.6.0 and PET-OMat-S v1.0.0 (with D3) relaxed 200 random, grown and altered starts, and any that split or came within 4.3 Å of its periodic image was dropped. r²SCAN+rVV10 at 450 eV on a 2×2 k-mesh shifted off Γ began to relax 8 of their low structures, and went on with 5, of which 3 had the full settings. A potential also chose some of the relaxations' steps, but every structure here ends on DFT's own forces (at most 0.06 eV/Å, or 0.08 in the other relaxed methods).", "definitions": "A cluster is heaped if an atom sits on top of others, or stands over 1.2 Å above one and clearly further from the slab, so an upright one counts. Any other is called flat, and can be tilted, puckered or even three-dimensional. Either may be a saddle. One under which a bond of the slab has parted counts apart, as reacted. Reactions, alloying and defects weren't searched for. But for their difference, the energies are of the lower of flat and heaped, and a positive binding is a gain.", "known_errors": "This method missed our own marks against measurements. In r²SCAN+rVV10, dimers' binding on metals had a median error of 47% (0.09 eV; always guessing the measured median gives 34%), too strong in 6 of 14, with the right sign in 10 of 11 changes over 0.1 eV. Lone atoms' binding, nearly all on metals, had a median error of 26% (0.53 eV; always guessing the measured median gives 15%), too strong in 21 of 26, with the right sign in 48 of 62 changes over 0.1 eV. Whether the flat cluster of six is the lower gave the observed wetting in 50 of 59 pairs, and wrongly said 'wets' in 9 and 'does not wet' in 0, while guessing that metals alone are wetted gets 50. No nitride, silica or passivated face was among these. A search of twice the effort from another seed, on 25 random pairs of this sort, ended over 0.1 eV lower for 8 of 129 structures and as much higher for 1 (by at most 1.2 eV, or 11% of that one's binding against free atoms). It found 6 forms that the first hadn't, and missed 3. With a denser mesh (and a metal one layer thicker) or a wider sheet, the binding per atom of 12 clusters of four against free atoms moved by at most 0.09 eV (2%). Heaped less flat moved by at most 0.11 eV (10% of its mean size), but for one case whose new search missed the lowest heap, by 2.0 eV.", "doubts": ["Some of these results are doubtful; see the notes after them."], "energies_eV": {"binding per atom, against lone adatoms": {"r²SCAN+rVV10": 2.4, "RPBE": 2.52, "PBEsol": 2.95}, "binding of the last atom, against a lone adatom": {"r²SCAN+rVV10": 4.03, "RPBE": 4.07, "PBEsol": 4.61}, "energy per atom over the bulk metal": {"r²SCAN+rVV10": 3.61, "RPBE": 3.28, "PBEsol": 3.45}, "binding per atom, against free atoms": {"r²SCAN+rVV10": 4.74, "RPBE": 4.37, "PBEsol": 5.7}}, "agreement_on_the_sign": {"binding per atom, against lone adatoms": "all 3 methods agree"}, "forms_not_found": {"heaped": "The potentials' search gave no heaped structure, so DFT tried none."}, "reacted_over_the_lowest_intact_in_r²SCAN+rVV10_eV": -1.17, "structures_in_r²SCAN+rVV10": {"surface_cell_ang": [[11.53, 0.0], [5.77, 9.99]], "flat": {"shape": "planar", "raised_atoms": 0, "distances_between_neighbours_ang": [2.32, 2.32, 2.32], "each_atom's_nearest_in_the_slab_ang": ["Ag 2.78, Ag 2.79, Ag 3.10, Ag 3.15", "Ag 2.78, Ag 2.79, Ag 3.09, Ag 3.16", "Ag 2.78, Ag 2.79, Ag 3.09, Ag 3.16"], "heights_over_the_clean_slab's_highest_atom_but_H_ang": [2.18, 2.18, 2.18], "largest_move_of_a_slab_atom_but_H_ang": 0.27, "bader_charge_e": 0.68, "atoms'_Hirshfeld_moments_muB": [0.0, 0.0, 0.0], "moment_of_the_cell_muB": 0.0, "work_function_eV": 3.98, "binding_within_the_cluster_lifted_off_and_frozen_eV": 8.07, "binding_of_that_frozen_cluster_to_the_slab_eV": 6.17, "distance_to_its_periodic_image_ang": 9.6, "atoms_from_its_middle_ang": ["W 0.70 1.14 0.00", "W -1.34 0.04 0.00", "W 0.63 -1.18 0.00"], "nearest_slab_atoms_ang": ["Ag 1.49 2.59 -2.23", "Ag -2.99 -0.01 -2.23", "Ag 1.50 -2.59 -2.23", "Ag 0.00 0.00 -2.45", "Ag -1.40 2.44 -1.94", "Ag -1.41 -2.44 -1.95", "Ag 2.82 -0.01 -1.95"]}, "reacted": {"shape": "planar", "distances_between_neighbours_ang": [2.3, 2.35, 2.36], "each_atom's_nearest_in_the_slab_ang": ["Ag 2.82, Ag 2.83, Ag 2.88, Ag 2.89, Ag 2.90, Ag 2.95", "Ag 2.80, Ag 2.86, Ag 2.86", "Ag 2.80, Ag 2.81, Ag 2.81"], "heights_over_the_clean_slab's_highest_atom_but_H_ang": [0.01, 2.0, 1.99], "slab_bonds_parted": {"Ag–Ag": 11}, "largest_move_of_a_slab_atom_but_H_ang": 2.94, "bader_charge_e": 0.95, "atoms'_Hirshfeld_moments_muB": [0.0, 0.0, 0.0], "moment_of_the_cell_muB": 0.0, "work_function_eV": 4.07, "distance_to_its_periodic_image_ang": 9.2, "atoms_from_its_middle_ang": ["W 0.31 0.19 -1.32", "W 0.46 -1.06 0.66", "W -0.77 0.88 0.66"], "nearest_slab_atoms_ang": ["Ag 1.82 -2.40 -1.38", "Ag -1.16 2.77 -1.37", "Ag -2.37 -1.42 0.91", "Ag -2.66 0.24 -1.32", "Ag 3.13 0.13 -1.23", "Ag 1.69 2.65 -1.25", "Ag -1.09 -2.42 -1.32", "Ag -1.15 -0.67 -3.65", "Ag 0.30 1.84 -3.69", "Ag 1.74 -0.66 -3.69"]}}, "lone_adatom": {"binding_against_the_free_atom_eV": {"r²SCAN+rVV10": 2.35, "RPBE": 1.85, "PBEsol": 2.74}, "in_r²SCAN+rVV10": {"each_atom's_nearest_in_the_slab_ang": ["Ag 2.75, Ag 2.75, Ag 2.76"], "heights_over_the_clean_slab's_highest_atom_but_H_ang": [2.12], "largest_move_of_a_slab_atom_but_H_ang": 0.07, "bader_charge_e": 0.25, "atoms'_Hirshfeld_moments_muB": [4.4], "moment_of_the_cell_muB": 5.1, "work_function_eV": 4.18}}, "free_atom's_unpaired_electrons": {"r²SCAN+rVV10": 6.0, "RPBE": 6.0, "PBEsol": 6.0}, "bulk_metal_cohesive_energy_eV": {"r²SCAN+rVV10": 8.35, "RPBE": 7.65, "PBEsol": 9.14}, "clean_slab_in_r²SCAN+rVV10": {"work_function_eV": 4.53}, "other_runs": "Those of the lone adatom, the clean slab and the other references are in this pair's record of two atoms, and each smaller cluster's in its own.", "notes_on_the_results": {"doubts": ["With 3 W a reacted structure lies lower in r²SCAN+rVV10, so the intact ones that the energies use are only metastable."]}, "run_times": ["search for a cluster's structures on the learned potential PET-MAD-S v1.6.0 (67 atoms): 577 s on 8 vCPUs (AMD EPYC).", "search for a cluster's structures on the learned potential PET-OMat-S v1.0.0 (67 atoms): 288 s on 8 vCPUs (AMD EPYC).", "r²SCAN+rVV10 points of a first look at a cluster (first steps chosen on PET-MAD-S v1.6.0, corrected to them), in the DFT code, 4 runs (67 atoms): 228 to 340 s each on 8 vCPUs (AMD EPYC, Intel Xeon).", "r²SCAN+rVV10 points of a first look at a cluster (first steps chosen on PET-OMat-S v1.0.0, corrected to them), in the DFT code, 4 runs (67 atoms): 211 to 1,007 s each on 8 vCPUs (AMD EPYC, Intel Xeon).", "r²SCAN+rVV10 points that relax a cluster, with the search for lower states (first steps chosen on PET-MAD-S v1.6.0, corrected to them), in the DFT code, 2 runs (67 atoms): 618 to 677 s each on 16 vCPUs (AMD EPYC, Intel Xeon 6975P-C).", "r²SCAN+rVV10 points that relax a cluster, with the search for lower states (first steps chosen on PET-OMat-S v1.0.0, corrected to them), in the DFT code (67 atoms): 582 s on 16 vCPUs (AMD EPYC).", "RPBE points that relax a cluster, with the search for lower states (first steps chosen on PET-MAD-S v1.6.0, corrected to them), in the DFT code (67 atoms): 290 s on 16 vCPUs (AMD EPYC).", "PBEsol points that relax a cluster, with the search for lower states (first steps chosen on PET-MAD-S v1.6.0, corrected to them), in the DFT code (67 atoms): 280 s on 16 vCPUs (AMD EPYC).", "r²SCAN+rVV10 single points of a cluster lifted off its slab, with the search for lower states, in the DFT code (3 atoms): 170 s on 8 vCPUs (AMD EPYC 9755)."]}